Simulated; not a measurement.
{"title": "Electromigration through the bulk of NbSi2: activation energies and diffusion coefficients", "crystal": {"formula": "NbSi2", "structure": "C40", "space group": "P6_222 (180)", "r²SCAN conventional cell's edges in Å, and its angles": [4.794, 4.794, 6.582, 90.0, 90.0, 120.0]}, "method": "Plane-wave PAW DFT in our DFT code, in a periodic cell of 162 sites, at the perfect crystal's lattice at 0 K, with no spin–orbit coupling or zero-point energy. The learned potential PET-MAD proposed the starting structures, and gives none of the values. Structures and vibrations are r²SCAN's, without spin, with 0.25 eV of Gaussian smearing and k-points about 0.25 Å⁻¹ apart. Energies are single points on an interpolated mesh that is three times as fine, extrapolated from 0.15 eV of smearing to none, each with a search for lower electronic and magnetic states at 0.25 Å⁻¹. PBEsol and RPBE take those structures, scaled to their own volumes of the crystal. The smooth cutoff's middle is 360 eV in r²SCAN and 360 eV in the others. Each energy is corrected to zero pressure, by r²SCAN's stress and bulk modulus. Saddles are from climbing-image elastic bands, and each carrier counts only the lowest routes that were found.", "lab_check": "This method missed its lab check. The main method differed from the measured values of 12 energies of vacancies' formation and migration by 12% on average; 5 elements' activation energies of self-diffusion by 3% on average; 5 elements' diffusion coefficients at high temperatures by a factor of 6.9 on average (all too low); 7 tracers' activation energies in compounds by 27% on average (5 too high); and 4 tracers' diffusion coefficients in compounds by a factor of 110 on average (all too low). Those are in Al, Co, Cu, Mo, MoSi2, Ni2Si, Ni3Al, NiAl, TiAl and W, and we found no firm value for Ru, Rh or Ir. Only the compounds' tracers were outside our limits. Compounds were taken as exactly stoichiometric, though a slight excess of one element can move their energies by more than these misses.", "our_tests": "In r²SCAN, in five or six crystals of high symmetry, cells of over twice the size moved 24 single defects' formation energies by 2% on average (0.13 eV at most), and 10 vacancies' barriers by 2% (0.08 eV). One of those cells' 9 searches for an interstitial missed its lowest form, by 0.2 eV. Denser k-points moved such energies by under 1% on average, and prefactors by up to threefold. A second search, on another potential, repeated 20 of 20 defects' barriers, and VASP's single points differed on 13 by under 1% on average (0.04 eV at most). A search can still miss a lower form or route. ", "about": "A current moves atoms by biasing their diffusion, and this gives that diffusion through the bulk, from the listed carriers alone. Their walks' count of parallel paths can be threefold off. A narrow line's surfaces and boundaries are usually faster. An activation energy is the slope of an Arrhenius plot at 300 °C, and includes the carrier's formation. An element's D is its drift speed under a unit force on its atoms, times kT. It counts only net transport. Cycles that swap like atoms add nothing to it, so a tracer can diffuse many times faster, with a lower activation energy. The faster element's drift first changes the composition, while a void needs whole formula units to leave, whose D is that with the composition kept. The divacancy has one vacancy of each element, and an antisite's vacancy is on the sites that the antisite has joined. Defects are dilute and in equilibrium, which a real film may be far from at 400 °C or less. All methods take their entropies from r²SCAN's classical harmonic vibrations, with any under 1.0 THz raised to that, and with an even thermal expansion to first order. Electrons' and spins' entropies are left out. A compound's formation energies are effective ones: the slope of the Arrhenius plot of a defect's number at 300 °C, at a fixed composition, which is about zero for the defect that holds an excess. An excess of either element is held in solution, though a real crystal may shed it as another phase. The temperatures stand for a working chip, an accelerated test and the hottest step in making its wiring, at zero pressure. The current's force isn't calculated here.", "by composition": {"stoichiometric": {"in the basal plane": {"each carrier's activation energy at its limiting saddle, eV": {"Nb vacancy": {"r²SCAN": 7.14, "PBEsol": 7.29, "RPBE": 6.72}, "Si vacancy": {"r²SCAN": 2.89, "PBEsol": 3.02, "RPBE": 2.68}, "Nb antisite with a vacancy": {"r²SCAN": 6.75, "PBEsol": 6.64, "RPBE": 6.21}, "Si antisite with a vacancy": {"r²SCAN": 9.84, "PBEsol": 9.88, "RPBE": 9.19}, "divacancy": {"r²SCAN": 7.13, "PBEsol": 7.17, "RPBE": 6.58}, "Nb interstitial": {"r²SCAN": 7.12, "PBEsol": 6.98, "RPBE": 6.68}, "Si interstitial": {"r²SCAN": 3.74, "PBEsol": 3.87, "RPBE": 3.69}}, "Nb": {"set mainly, in r²SCAN at 300 °C, by the": "Nb antisite with a vacancy", "activation energy, eV": {"r²SCAN": 6.76, "PBEsol": 6.58, "RPBE": 6.17, "spread": "0.58 eV, or 9% of their mean size"}, "r²SCAN prefactor, cm²/s": 3.0, "r²SCAN activation volume, in atoms' volumes": 1.15, "log10 of D, in cm²/s": {"100 °C": {"r²SCAN": -90.8, "PBEsol": -88.5, "RPBE": -83.0, "spread": 7.8}, "300 °C": {"r²SCAN": -59.0, "PBEsol": -57.4, "RPBE": -53.9, "spread": 5.1}, "400 °C": {"r²SCAN": -50.2, "PBEsol": -48.8, "RPBE": -45.9, "spread": 4.3}}}, "Si": {"set mainly, in r²SCAN at 300 °C, by the": "Si vacancy", "activation energy, eV": {"r²SCAN": 2.9, "PBEsol": 3.04, "RPBE": 2.69, "spread": "0.35 eV, or 12% of their mean size"}, "r²SCAN prefactor, cm²/s": 0.03, "r²SCAN activation volume, in atoms' volumes": 0.99, "log10 of D, in cm²/s": {"100 °C": {"r²SCAN": -40.7, "PBEsol": -42.5, "RPBE": -37.8, "spread": 4.7}, "300 °C": {"r²SCAN": -27.0, "PBEsol": -28.2, "RPBE": -25.1, "spread": 3.1}, "400 °C": {"r²SCAN": -23.2, "PBEsol": -24.2, "RPBE": -21.6, "spread": 2.6}}}, "whole formula units": {"set mainly, in r²SCAN at 300 °C, by the": "Nb antisite with a vacancy", "activation energy, eV": {"r²SCAN": 6.76, "PBEsol": 6.58, "RPBE": 6.17, "spread": "0.58 eV, or 9% of their mean size"}, "r²SCAN prefactor, cm²/s": 8.0, "r²SCAN activation volume, in atoms' volumes": 1.15, "log10 of D, in cm²/s": {"100 °C": {"r²SCAN": -90.3, "PBEsol": -88.0, "RPBE": -82.5, "spread": 7.8}, "300 °C": {"r²SCAN": -58.5, "PBEsol": -56.9, "RPBE": -53.4, "spread": 5.1}, "400 °C": {"r²SCAN": -49.7, "PBEsol": -48.3, "RPBE": -45.4, "spread": 4.3}}}}, "along c": {"each carrier's activation energy at its limiting saddle, eV": {"Nb vacancy": {"r²SCAN": 7.14, "PBEsol": 7.29, "RPBE": 6.72}, "Si vacancy": {"r²SCAN": 3.27, "PBEsol": 3.34, "RPBE": 2.98}, "Nb antisite with a vacancy": {"r²SCAN": 6.09, "PBEsol": 6.05, "RPBE": 5.64}, "Si antisite with a vacancy": {"r²SCAN": 9.45, "PBEsol": 9.61, "RPBE": 8.79}, "divacancy": {"r²SCAN": 7.13, "PBEsol": 7.17, "RPBE": 6.58}, "Nb interstitial": {"r²SCAN": 6.92, "PBEsol": 6.82, "RPBE": 6.57}, "Si interstitial": {"r²SCAN": 3.74, "PBEsol": 3.87, "RPBE": 3.69}}, "Nb": {"set mainly, in r²SCAN at 300 °C, by the": "Nb antisite with a vacancy", "activation energy, eV": {"r²SCAN": 6.08, "PBEsol": 6.05, "RPBE": 5.64, "spread": "0.45 eV, or 8% of their mean size"}, "r²SCAN prefactor, cm²/s": 2.0, "r²SCAN activation volume, in atoms' volumes": 1.19, "log10 of D, in cm²/s": {"100 °C": {"r²SCAN": -82.0, "PBEsol": -81.5, "RPBE": -75.9, "spread": 6.1}, "300 °C": {"r²SCAN": -53.3, "PBEsol": -53.0, "RPBE": -49.4, "spread": 3.9}, "400 °C": {"r²SCAN": -45.3, "PBEsol": -45.1, "RPBE": -42.0, "spread": 3.3}}}, "Si": {"set mainly, in r²SCAN at 300 °C, by the": "Si vacancy", "activation energy, eV": {"r²SCAN": 3.27, "PBEsol": 3.34, "RPBE": 2.98, "spread": "0.36 eV, or 11% of their mean size"}, "r²SCAN prefactor, cm²/s": 0.09, "r²SCAN activation volume, in atoms' volumes": 1.0, "log10 of D, in cm²/s": {"100 °C": {"r²SCAN": -45.2, "PBEsol": -46.2, "RPBE": -41.3, "spread": 4.9}, "300 °C": {"r²SCAN": -29.8, "PBEsol": -30.5, "RPBE": -27.3, "spread": 3.2}, "400 °C": {"r²SCAN": -25.5, "PBEsol": -26.1, "RPBE": -23.4, "spread": 2.7}}}, "whole formula units": {"set mainly, in r²SCAN at 300 °C, by the": "Nb antisite with a vacancy", "activation energy, eV": {"r²SCAN": 6.08, "PBEsol": 6.05, "RPBE": 5.64, "spread": "0.45 eV, or 8% of their mean size"}, "r²SCAN prefactor, cm²/s": 5.0, "r²SCAN activation volume, in atoms' volumes": 1.19, "log10 of D, in cm²/s": {"100 °C": {"r²SCAN": -81.5, "PBEsol": -81.0, "RPBE": -75.4, "spread": 6.1}, "300 °C": {"r²SCAN": -52.8, "PBEsol": -52.5, "RPBE": -48.9, "spread": 3.9}, "400 °C": {"r²SCAN": -44.9, "PBEsol": -44.6, "RPBE": -41.5, "spread": 3.4}}}}}, "0.2 at.% more Nb": {"in the basal plane": {"each carrier's activation energy at its limiting saddle, eV": {"Nb vacancy": {"r²SCAN": 9.35, "PBEsol": 9.51, "RPBE": 8.75}, "Si vacancy": {"r²SCAN": 1.79, "PBEsol": 1.91, "RPBE": 1.66}, "Nb antisite with a vacancy": {"r²SCAN": 2.33, "PBEsol": 2.2, "RPBE": 2.16}, "Si antisite with a vacancy": {"r²SCAN": 15.36, "PBEsol": 15.43, "RPBE": 14.26}, "divacancy": {"r²SCAN": 8.23, "PBEsol": 8.28, "RPBE": 7.59}, "Nb interstitial": {"r²SCAN": 4.9, "PBEsol": 4.76, "RPBE": 4.66}, "Si interstitial": {"r²SCAN": 4.84, "PBEsol": 4.98, "RPBE": 4.7}}, "Nb": {"set mainly, in r²SCAN at 300 °C, by the": "Nb antisite with a vacancy", "activation energy, eV": {"r²SCAN": 2.33, "PBEsol": 2.14, "RPBE": 2.12, "spread": "0.21 eV, or 9% of their mean size"}, "r²SCAN prefactor, cm²/s": 4e-05, "r²SCAN activation volume, in atoms' volumes": 0.23, "log10 of D, in cm²/s": {"100 °C": {"r²SCAN": -35.9, "PBEsol": -34.5, "RPBE": -33.2, "spread": 2.7}, "300 °C": {"r²SCAN": -24.9, "PBEsol": -24.3, "RPBE": -23.1, "spread": 1.8}, "400 °C": {"r²SCAN": -21.8, "PBEsol": -21.5, "RPBE": -20.3, "spread": 1.5}}}, "Si": {"set mainly, in r²SCAN at 300 °C, by the": "Si vacancy", "activation energy, eV": {"r²SCAN": 1.8, "PBEsol": 1.93, "RPBE": 1.67, "spread": "0.25 eV, or 14% of their mean size"}, "r²SCAN prefactor, cm²/s": 0.002, "r²SCAN activation volume, in atoms' volumes": 0.76, "log10 of D, in cm²/s": {"100 °C": {"r²SCAN": -27.0, "PBEsol": -29.0, "RPBE": -25.3, "spread": 3.7}, "300 °C": {"r²SCAN": -18.5, "PBEsol": -19.9, "RPBE": -17.4, "spread": 2.5}, "400 °C": {"r²SCAN": -16.2, "PBEsol": -17.4, "RPBE": -15.2, "spread": 2.2}}}, "whole formula units": {"set mainly, in r²SCAN at 300 °C, by the": "Nb antisite with a vacancy", "activation energy, eV": {"r²SCAN": 2.33, "PBEsol": 2.14, "RPBE": 2.12, "spread": "0.21 eV, or 9% of their mean size"}, "r²SCAN prefactor, cm²/s": 0.0001, "r²SCAN activation volume, in atoms' volumes": 0.23, "log10 of D, in cm²/s": {"100 °C": {"r²SCAN": -35.4, "PBEsol": -34.0, "RPBE": -32.7, "spread": 2.7}, "300 °C": {"r²SCAN": -24.4, "PBEsol": -23.8, "RPBE": -22.6, "spread": 1.8}, "400 °C": {"r²SCAN": -21.4, "PBEsol": -21.0, "RPBE": -19.9, "spread": 1.5}}}}, "along c": {"each carrier's activation energy at its limiting saddle, eV": {"Nb vacancy": {"r²SCAN": 9.35, "PBEsol": 9.51, "RPBE": 8.75}, "Si vacancy": {"r²SCAN": 2.16, "PBEsol": 2.23, "RPBE": 1.97}, "Nb antisite with a vacancy": {"r²SCAN": 1.66, "PBEsol": 1.61, "RPBE": 1.59}, "Si antisite with a vacancy": {"r²SCAN": 14.98, "PBEsol": 15.16, "RPBE": 13.85}, "divacancy": {"r²SCAN": 8.23, "PBEsol": 8.28, "RPBE": 7.59}, "Nb interstitial": {"r²SCAN": 4.71, "PBEsol": 4.6, "RPBE": 4.54}, "Si interstitial": {"r²SCAN": 4.84, "PBEsol": 4.98, "RPBE": 4.7}}, "Nb": {"set mainly, in r²SCAN at 300 °C, by the": "Nb antisite with a vacancy", "activation energy, eV": {"r²SCAN": 1.66, "PBEsol": 1.61, "RPBE": 1.58, "spread": "0.08 eV, or 5% of their mean size"}, "r²SCAN prefactor, cm²/s": 3e-05, "r²SCAN activation volume, in atoms' volumes": 0.26, "log10 of D, in cm²/s": {"100 °C": {"r²SCAN": -27.1, "PBEsol": -27.5, "RPBE": -26.1, "spread": 1.4}, "300 °C": {"r²SCAN": -19.1, "PBEsol": -19.8, "RPBE": -18.5, "spread": 1.3}, "400 °C": {"r²SCAN": -17.0, "PBEsol": -17.8, "RPBE": -16.5, "spread": 1.3}}}, "Si": {"set mainly, in r²SCAN at 300 °C, by the": "Nb antisite with a vacancy", "activation energy, eV": {"r²SCAN": 1.66, "PBEsol": 1.61, "RPBE": 1.6, "spread": "0.06 eV, or 4% of their mean size"}, "r²SCAN prefactor, cm²/s": 6e-05, "r²SCAN activation volume, in atoms' volumes": 0.26, "log10 of D, in cm²/s": {"100 °C": {"r²SCAN": -26.8, "PBEsol": -27.2, "RPBE": -25.8, "spread": 1.4}, "300 °C": {"r²SCAN": -18.8, "PBEsol": -19.5, "RPBE": -18.2, "spread": 1.3}, "400 °C": {"r²SCAN": -16.7, "PBEsol": -17.4, "RPBE": -16.1, "spread": 1.3}}}, "whole formula units": {"set mainly, in r²SCAN at 300 °C, by the": "Si vacancy", "activation energy, eV": {"r²SCAN": 2.16, "PBEsol": 2.23, "RPBE": 1.96, "spread": "0.27 eV, or 13% of their mean size"}, "r²SCAN prefactor, cm²/s": 0.002, "r²SCAN activation volume, in atoms' volumes": 0.76, "log10 of D, in cm²/s": {"100 °C": {"r²SCAN": -31.9, "PBEsol": -33.1, "RPBE": -29.3, "spread": 3.8}, "300 °C": {"r²SCAN": -21.7, "PBEsol": -22.6, "RPBE": -20.0, "spread": 2.6}, "400 °C": {"r²SCAN": -18.9, "PBEsol": -19.7, "RPBE": -17.5, "spread": 2.2}}}}}, "0.2 at.% more Si": {"in the basal plane": {"each carrier's activation energy at its limiting saddle, eV": {"Nb vacancy": {"r²SCAN": 4.95, "PBEsol": 5.14, "RPBE": 4.7}, "Si vacancy": {"r²SCAN": 3.99, "PBEsol": 4.1, "RPBE": 3.69}, "Nb antisite with a vacancy": {"r²SCAN": 11.13, "PBEsol": 10.95, "RPBE": 10.26}, "Si antisite with a vacancy": {"r²SCAN": 4.36, "PBEsol": 4.5, "RPBE": 4.14}, "divacancy": {"r²SCAN": 6.03, "PBEsol": 6.1, "RPBE": 5.57}, "Nb interstitial": {"r²SCAN": 9.3, "PBEsol": 9.13, "RPBE": 8.7}, "Si interstitial": {"r²SCAN": 2.64, "PBEsol": 2.79, "RPBE": 2.68}}, "Nb": {"set mainly, in r²SCAN at 300 °C, by the": "Si antisite with a vacancy", "activation energy, eV": {"r²SCAN": 4.36, "PBEsol": 4.5, "RPBE": 4.13, "spread": "0.37 eV, or 9% of their mean size"}, "r²SCAN prefactor, cm²/s": 0.0004, "r²SCAN activation volume, in atoms' volumes": 0.86, "log10 of D, in cm²/s": {"100 °C": {"r²SCAN": -62.4, "PBEsol": -64.8, "RPBE": -59.4, "spread": 5.4}, "300 °C": {"r²SCAN": -41.7, "PBEsol": -43.5, "RPBE": -39.7, "spread": 3.8}, "400 °C": {"r²SCAN": -36.0, "PBEsol": -37.7, "RPBE": -34.3, "spread": 3.4}}}, "Si": {"set mainly, in r²SCAN at 300 °C, by the": "Si interstitial", "activation energy, eV": {"r²SCAN": 2.64, "PBEsol": 2.79, "RPBE": 2.68, "spread": "0.15 eV, or 6% of their mean size"}, "r²SCAN prefactor, cm²/s": 0.02, "r²SCAN activation volume, in atoms' volumes": 0.02, "log10 of D, in cm²/s": {"100 °C": {"r²SCAN": -37.5, "PBEsol": -39.5, "RPBE": -38.0, "spread": 2.0}, "300 °C": {"r²SCAN": -25.0, "PBEsol": -26.4, "RPBE": -25.3, "spread": 1.4}, "400 °C": {"r²SCAN": -21.5, "PBEsol": -22.7, "RPBE": -21.8, "spread": 1.2}}}, "whole formula units": {"set mainly, in r²SCAN at 300 °C, by the": "Si antisite with a vacancy", "activation energy, eV": {"r²SCAN": 4.36, "PBEsol": 4.5, "RPBE": 4.13, "spread": "0.37 eV, or 9% of their mean size"}, "r²SCAN prefactor, cm²/s": 0.001, "r²SCAN activation volume, in atoms' volumes": 0.86, "log10 of D, in cm²/s": {"100 °C": {"r²SCAN": -61.9, "PBEsol": -64.3, "RPBE": -58.9, "spread": 5.4}, "300 °C": {"r²SCAN": -41.2, "PBEsol": -43.1, "RPBE": -39.2, "spread": 3.9}, "400 °C": {"r²SCAN": -35.6, "PBEsol": -37.2, "RPBE": -33.9, "spread": 3.3}}}}, "along c": {"each carrier's activation energy at its limiting saddle, eV": {"Nb vacancy": {"r²SCAN": 4.95, "PBEsol": 5.14, "RPBE": 4.7}, "Si vacancy": {"r²SCAN": 4.36, "PBEsol": 4.42, "RPBE": 3.99}, "Nb antisite with a vacancy": {"r²SCAN": 10.46, "PBEsol": 10.35, "RPBE": 9.68}, "Si antisite with a vacancy": {"r²SCAN": 3.98, "PBEsol": 4.23, "RPBE": 3.73}, "divacancy": {"r²SCAN": 6.03, "PBEsol": 6.1, "RPBE": 5.57}, "Nb interstitial": {"r²SCAN": 9.11, "PBEsol": 8.97, "RPBE": 8.59}, "Si interstitial": {"r²SCAN": 2.64, "PBEsol": 2.79, "RPBE": 2.68}}, "Nb": {"set mainly, in r²SCAN at 300 °C, by the": "Si antisite with a vacancy", "activation energy, eV": {"r²SCAN": 3.98, "PBEsol": 4.23, "RPBE": 3.73, "spread": "0.50 eV, or 13% of their mean size"}, "r²SCAN prefactor, cm²/s": 0.0002, "r²SCAN activation volume, in atoms' volumes": 1.13, "log10 of D, in cm²/s": {"100 °C": {"r²SCAN": -57.5, "PBEsol": -61.2, "RPBE": -54.3, "spread": 6.9}, "300 °C": {"r²SCAN": -38.6, "PBEsol": -41.3, "RPBE": -36.5, "spread": 4.8}, "400 °C": {"r²SCAN": -33.4, "PBEsol": -35.7, "RPBE": -31.7, "spread": 4.0}}}, "Si": {"set mainly, in r²SCAN at 300 °C, by the": "Si interstitial", "activation energy, eV": {"r²SCAN": 2.64, "PBEsol": 2.79, "RPBE": 2.68, "spread": "0.15 eV, or 6% of their mean size"}, "r²SCAN prefactor, cm²/s": 0.03, "r²SCAN activation volume, in atoms' volumes": 0.02, "log10 of D, in cm²/s": {"100 °C": {"r²SCAN": -37.3, "PBEsol": -39.3, "RPBE": -37.8, "spread": 2.0}, "300 °C": {"r²SCAN": -24.8, "PBEsol": -26.1, "RPBE": -25.1, "spread": 1.3}, "400 °C": {"r²SCAN": -21.3, "PBEsol": -22.5, "RPBE": -21.6, "spread": 1.2}}}, "whole formula units": {"set mainly, in r²SCAN at 300 °C, by the": "Si antisite with a vacancy", "activation energy, eV": {"r²SCAN": 3.98, "PBEsol": 4.23, "RPBE": 3.73, "spread": "0.50 eV, or 13% of their mean size"}, "r²SCAN prefactor, cm²/s": 0.0006, "r²SCAN activation volume, in atoms' volumes": 1.13, "log10 of D, in cm²/s": {"100 °C": {"r²SCAN": -57.0, "PBEsol": -60.7, "RPBE": -53.8, "spread": 6.9}, "300 °C": {"r²SCAN": -38.2, "PBEsol": -40.8, "RPBE": -36.0, "spread": 4.8}, "400 °C": {"r²SCAN": -33.0, "PBEsol": -35.3, "RPBE": -31.2, "spread": 4.1}}}}}}, "for reference, copper, calculated alike": {"set mainly, in r²SCAN at 300 °C, by the": "Cu vacancy", "activation energy, eV": {"r²SCAN": 1.96, "PBEsol": 2.07, "RPBE": 1.68, "spread": "0.39 eV, or 20% of their mean size"}, "r²SCAN prefactor, cm²/s": 0.05, "r²SCAN activation volume, in atoms' volumes": 0.83, "log10 of D, in cm²/s": {"100 °C": {"r²SCAN": -27.8, "PBEsol": -29.3, "RPBE": -24.1, "spread": 5.2}, "300 °C": {"r²SCAN": -18.6, "PBEsol": -19.5, "RPBE": -16.1, "spread": 3.4}, "400 °C": {"r²SCAN": -16.0, "PBEsol": -16.8, "RPBE": -13.9, "spread": 2.9}}}, "doubts": ["Some of these results are doubtful; see the notes after them."], "notes_on_the_results": {"doubts": ["For the Si antisite with a vacancy: The potential's search left paths untried or unsettled that might be lower.", "For the divacancy: The potential's search left paths untried or unsettled that might be lower.", "For the Nb interstitial: The potential's search left paths untried or unsettled that might be lower in the basal plane."]}}